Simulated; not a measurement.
{"formula": "Ti5Ni7", "space_group": "P-3m1", "property": "plasma frequency and Fermi velocity", "method": {"name": "r²SCAN", "program": "The DFT code and BoltzTraP2 26.3.1", "known_error": "In our tests on 28 metals, its plasma frequencies missed the measured ones by 13% in the median and were mostly too high, most of all in the magnets Fe and FeSn, at 1.7 and 2.6 times the measured."}, "notes": ["BoltzTraP2 interpolated the bands from 4591 irreducible k-points. The sums over the Fermi surface are at 300 K, without spin–orbit coupling, averaged over magnetic domains. The plasma frequency is Drude's, unscreened. All electrons are taken to have one mean free path λ, which isn't calculated. Correlations that make electrons heavier are left out.", "These are the figures of the magnetic order that is given, and can change much with that order.", "The remaining notes are on the crystal's structure and ground state.", "r²SCAN can give a metal moments that are too large, or that the real one lacks, and can choose the wrong order."], "caution": "The crystal's structure or ground state is in some doubt; see the notes after the results.", "structure": {"cell": {"a": 4.802, "c": 7.689}, "sites": [["Ti", "1a", 0, 0, 0], ["Ti", "2d", "1/3", "2/3", 0.0616], ["Ti", "2d", "1/3", "2/3", 0.4238], ["Ni", "1b", 0, 0, 0.5], ["Ni", "6i", 0.1707, 0.8293, 0.747]], "relaxed_in": "r²SCAN", "starting_structure": "a guess, made by putting other elements into another crystal's structure, and relaxing or resizing it with learned potentials"}, "values": {"plasma_frequency_eV": 2.07, "rms_fermi_velocity_1e5_m_per_s": 1.63, "resistivity_times_mean_free_path_1e-16_ohm_m2": 20.9, "lowest_plasma_frequency_eV": 1.89, "highest_plasma_frequency_eV": 2.15, "resistivity_times_mean_free_path_along_best_axis_1e-16_ohm_m2": 19.7, "resistivity_times_mean_free_path_along_worst_axis_1e-16_ohm_m2": 23.8}, "ground_state": {"method": "r²SCAN", "program": "dft", "energy_above_hull_meV_per_atom": 82, "magnetic_order": "antiferromagnetic", "kind_of_order_is_decided_in_this_method": false}, "notes_on_the_results": {"notes": ["The plasma frequency is 2.15 eV in the ab plane and 1.89 along c, with a root mean square of 2.07. On their own k-mesh, these sums have 0.79 states per eV and atom at the Fermi level.", "The resistivity times λ is 19.7 × 10⁻¹⁶ Ω m² in the ab plane and 23.8 along c, with a harmonic mean of 20.9.", "The remaining notes are on the crystal's structure and ground state.", "The magnetic order is undecided, since the lowest states are too close to rank with confidence."]}, "run_times": {"this_property": ["r²SCAN single point with band energies, 40 runs (24 atoms, 400 k-points, spin-polarised): from 2.2 min (bands at 224 k-points) to 6.3 min (bands at 230 k-points) on 16 vCPUs (Intel Xeon), summing to 2.9 h.", "BoltzTraP2, band interpolation and Boltzmann transport, 4 runs (24 atoms, 34 bands): from 5 s (72 irreducible k-points) to 24 s (1,566 irreducible k-points) on 4 vCPUs (AMD EPYC), summing to 41 s.", "BoltzTraP2, band interpolation and Boltzmann transport (24 atoms, 34 bands, 4,591 irreducible k-points): 72 s on 32 vCPUs (Intel Xeon).", "Together these used 47 vCPU-hours."]}}